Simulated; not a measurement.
{"series": "Substitutional Ni at the 1/2⟨111⟩ screw dislocation in bcc elements", "what_changes": "the host", "about": "These values are gathered from the members' own records, and the series may have further members that aren't given here. A pair of members is compared in the methods that have both. The methods disagree on it if two put it in opposite orders, each by more than any stated margin, and it's otherwise too close to tell if one is within that margin. Signs are counted likewise. A percentage is null where the mean size is within the margin. Agreement between methods doesn't show that they're right.", "quantities": [{"quantity": "the binding energy at the best place found, in eV (positive for attraction)", "methods_and_checks": ["Plane-wave PAW DFT, on periodic arrays of dislocations 1 to 4 nm apart. PBEsol relaxed the structures, or RPBE those of Fe, Co and Ni, and the other methods are single points. This kind of calculation narrowly missed its check against measurements. r²SCAN gave 9 of 13 bindings within a factor of 1.5 (median error 18%), while H in Al, N in Fe, O in Ta and Ag in Al were 36 to 70% too weak. Differences between like cases had 13 of 16 signs right, but a median error of 53%, where 50% was allowed. That covers only the hosts Al, Fe, Ni, Cu, Ag, Ta and W."], "members": [{"member": "Fe", "note": "Its record lists doubts.", "RPBE": 0.12, "r²SCAN": -0.16}, {"member": "Mo", "PBEsol": 0.9, "r²SCAN": 0.91, "RPBE": 0.85}, {"member": "Ta", "PBEsol": 0.15, "r²SCAN": 0.16, "RPBE": 0.15}, {"member": "W", "PBEsol": 1.09, "r²SCAN": 1.07, "RPBE": 0.99}], "agreement": {"margin": 0.03, "r²SCAN against RPBE": {"on_each_member's_sign": {"agree": 3, "disagree": 1}, "on_each_pair's_order": {"agree": 5, "disagree": 0, "too_close_to_tell": 1}, "mean_difference": -0.0325, "mean_absolute_difference_as_percent_of_the_mean_size": 20.4, "mean_absolute_difference_in_changes_between_members_as_percent_of_their_mean_size": 34.1}, "PBEsol against RPBE": {"on_each_member's_sign": {"agree": 3, "disagree": 0}, "on_each_pair's_order": {"agree": 3, "disagree": 0}, "mean_difference": 0.05, "mean_absolute_difference_as_percent_of_the_mean_size": 7.5, "mean_absolute_difference_in_changes_between_members_as_percent_of_their_mean_size": 11.9}}}]}